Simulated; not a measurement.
{"formula": "CaZrGeO5", "space_group": "C2/c", "property": "lattice thermal conductivity", "of": {"temperature_K": 300}, "method": {"name": "harmonic phonons by finite displacements in r²SCAN", "program": "Our DFT code for the forces and phonopy 4.13 for the interpolation, with our own scripts for the force constants and sums", "known_error": "In our tests of r²SCAN, 11 of 136 crystals with a measured structure had an imaginary mode, and in 7 crystals whose lowest mode was at 20i to 73i cm⁻¹, VASP's lay within 9 cm⁻¹ of it."}, "notes": ["Wavevectors q are in the reciprocal axes of the conventional cell. After ≡ comes the shortest equivalent one.", "The remaining notes are on the crystal's structure and ground state.", "The gap in r²SCAN is typically 20 to 30% too narrow, by our tests."], "values": {"conductivity_W_per_m_K": null}, "structure": {"cell": {"a": 6.84, "b": 9.148, "c": 7.455, "beta": 113.18}, "sites": [["Ca", "4e", 0, 0.3305, 0.25], ["Zr", "4a", 0, 0, 0], ["Ge", "4e", 0, 0.6784, 0.25], ["O", "4e", 0, 0.0854, 0.25], ["O", "8f", 0.113, 0.2111, 0.6231], ["O", "8f", 0.1778, 0.4425, 0.9181]], "relaxed_in": "r²SCAN", "starting_structure": "a guess, made by putting other elements into a known structure and scaling its cell"}, "ground_state": {"method": "r²SCAN", "program": "our DFT code", "energy_above_hull_meV_per_atom": 13, "magnetic_order": "none"}, "notes_on_the_results": {"notes": ["No conductivity was calculated, since the Boltzmann equation needs every phonon to be real.", "There are imaginary modes at 3 of the 6 wavevectors that were calculated. The lowest calculated mode is 55i cm⁻¹ at the zone-boundary point q = (1, 0, 0) ≡ (0, 1, 0). It has 70% of its kinetic energy on Ca, 18% on O and 11% on Zr. Ca moves furthest. So the crystal would distort at 0 K, unless zero-point motion prevents it. Heat can make such a structure stable, which harmonic phonons can't show."]}, "run_times": {"this_property": ["Our DFT code, r²SCAN single point, 31 runs (16 atoms, 4×4×4 k-mesh): 15 to 38 s each on 4 vCPUs, summing to 12 min.", "Our DFT code, r²SCAN single point, 92 runs (32 atoms, 32 k-points): 10 to 28 s each on 16 vCPUs, summing to 28 min.", "Our DFT code, r²SCAN DFPT permittivity and Born charges with their ground state (16 atoms, 45 k-points, further k-points of its own for the field's response): 15 s on 16 vCPUs (Intel Xeon).", "phonopy, phonon spectrum and thermal properties from given force constants (16 atoms): 4 s on 4 vCPUs (AMD EPYC).", "phonopy, phonon density of states from given force constants (16 atoms): 2 s on 4 vCPUs (AMD EPYC).", "Together these used 8.5 vCPU-hours."]}}